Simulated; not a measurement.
{"material": "P6₃mc CdS(11-20) on C222₁ Y₃TaO₇(110)", "family": "junctions of semiconductors and insulators", "design": {"substrate": "Y3TaO7", "film": "CdS", "fit": 1}, "method": "One abrupt interface between two stoichiometric slabs in vacuum, at 0 K, with the film strained to the substrate. Indices are on the axes of each space group's standard setting. Each crystal was relaxed beforehand in r²SCAN+rVV10 in VASP. The learned potential PET-MAD ranked its faces and endings, and with D3 chose the arrangement, and but for magnetic metals and some other magnets set the film's thinning and inner displacements and each slab's far face, which DFT holds as they are. r²SCAN+rVV10 in our DFT code (PAW, 480 eV, dipole correction) relaxed up to 6 Å on each side of the interface, and the same atoms of each slab alone, for up to three pairs of endings. The values are those of the pair with the highest work of separation less the cost of its two cuts, which is the potential's less what the bare slabs gain in DFT. Band edges are those of the unstrained bulk crystals in HSE06, plus any spin–orbit shift from r²SCAN in VASP, lined up by the atoms' potentials in each slab's middle, and followed to the interface along any field there.", "check_against_measurements": {"summary": "The valence offsets were compared with published measurements on 103 pairs, whatever face was measured, and the conduction offsets on 40, many of them derived from measured gaps. They were 0.91 and 0.93 eV off (root mean square). Half of the valence offsets were within 0.38 eV, but 19 missed by over 1 eV, and the worst by 3.9 eV. Sorted afterwards, those with a face that is said to be made neutral by a partly filled plane, or with a warning of a field, did no better than predicting no change, and those with a gap of over 6 eV were about 1.2 eV off. The work and the dipole are unchecked. About a fifth of the library was added after this comparison: most of its magnets, ordered alloys and semimetals, every crystal of over 24 atoms, and those with Pr, Nd or a noble gas.", "properties": {"valence offset": {"bar": "missed, with a mean error in a change of 0.92 eV, against a bar of 0.35 and 1.76 for predicting no change", "least_change_taken_as_resolved": "0.95 eV"}, "conduction offset": {"bar": "missed, with a mean error in a change of 0.70 eV, against a bar of 0.35 and 1.42 for predicting no change", "least_change_taken_as_resolved": "0.95 eV"}}}, "warnings": ["Nothing tests how far the two crystals would react in time, or whether this interface could be grown. Other faces, endings or oxygen contents can give very different values."], "caution": "Some of these results are doubtful; see the notes after them.", "substrate": {"formula": "Y3TaO7", "space_group": "C222_1", "lattice_lengths_A": [7.451, 10.467, 7.424], "face": "(110)", "cells_in_the_ending": 1, "outer_planes_before_relaxing": "O₃, Y₂ at 0.9 Å, Y₂ at 1.2 Å, O₃ at 1.9 Å (the cut goes through a plane of O₄, and leaves it partly filled, with O₃)", "on_the_relaxed_bare_face": "each element's outermost atom lies at a depth of 0.0 Å for O, 0.7 Å for Y and 4.0 Å for Ta", "hse06_gap_eV": 5.07, "r2scan_rvv10_gap_without_spin_orbit_coupling_eV": 4.06, "spin_orbit_coupling_included": true, "bare_ionisation_energy_eV": 7.09, "bare_electron_affinity_eV": 2.03}, "film": {"formula": "CdS", "space_group": "P6_3mc", "lattice_lengths_A": [4.149, 4.149, 6.761], "face": "(11-20)", "cells_in_the_ending": 1, "outer_planes_before_relaxing": "Cd₂S₂, Cd₂S₂ at 2.1 Å", "on_the_relaxed_bare_face": "each element's outermost atom lies at a depth of 0.0 Å for S and 0.6 Å for Cd", "note": "The lattice lengths are the unstrained crystal's, and the bare levels the strained film's.", "hse06_gap_eV": 2.19, "r2scan_rvv10_gap_without_spin_orbit_coupling_eV": 1.59, "spin_orbit_coupling_included": true, "bare_ionisation_energy_eV": 6.67, "bare_electron_affinity_eV": 4.48}, "fit": "1 cell of CdS(11-20) on 1 of Y₃TaO₇(110), with [0001] along [1-10], in 47.7 Å² and 102 atoms; the film is strained by +3.3% and −5.0% in the plane and +0.7% along its normal", "values": {"valence_offset_eV": 1.12, "conduction_offset_eV": -1.76, "work_of_separation_J_per_m2": 1.01, "shortest_distance_across_A": 2.19, "interface_dipole_eV": 0.7, "alignment": "straddling (type I), with the lower conduction edge in CdS and the higher valence edge in CdS"}, "standard_errors": {}, "definitions": {"valence_offset_eV": "The film's valence edge less the substrate's.", "conduction_offset_eV": "The film's conduction edge less the substrate's.", "work_of_separation_J_per_m2": "The energy to part the interface into two relaxed slabs, with the film still strained.", "shortest_distance_across_A": "The shortest distance between an atom of the substrate and one of the film.", "interface_dipole_eV": "How far joining raises the film's levels against the substrate's, from where a common vacuum level puts them."}, "search": ["the learned potential PET-MAD, with D3's dispersion, relaxed 32 placings of 2 pairs of endings, and has a work of separation of 1.03 J/m² for this one", "Y₃TaO₇ ends, before relaxing and in one cell of its face, in O₃, Y₂ at 0.9 Å, Y₂ at 1.2 Å, O₃ at 1.9 Å (the cut goes through a plane of O₄, and leaves it partly filled, with O₃)", "CdS ends, before relaxing and in one cell of its face, in Cd₂S₂, Cd₂S₂ at 2.1 Å"], "other_endings": ["in the same DFT with Y₃TaO₇ ending in O, O₃ at 1.5 Å, Y₂Ta₂ at 1.9 Å, O₃ at 2.3 Å (the cut goes through a plane of O₂, and leaves it partly filled, with O), which ranks 0.14 J/m² behind: valence offset +1.48 eV, conduction offset −1.40 eV, dipole +0.31 eV and work of separation 0.87 J/m², with a bare ionisation energy of 7.84 eV for Y₃TaO₇ and Cd–O nearest across (its joined cell's furthest atom, of Cd, moved 0.48 Å)"], "bonding": "shortest distance across 2.19 Å (Cd–O, the film's atom first); contacts within 1.17 times their covalent radii and 0.7 Å of both atoms' shortest: Cd–O 4.2 per nm² at 2.19–2.27 Å, S–Y 6.3 per nm² at 2.91–3.14 Å", "structure": {"cell_A": [[6.424, 0.0, 0.0], [0.0, 7.424, 0.0], [0.0, 0.0, 50.4]], "symbols": "O O O O Ta Y Y Ta O O O O O O O Y Y Y Y O O O O O O O Ta Y Y Ta O O O O O O O Y Y Y Y O O O O O O O Ta Y Y Ta O O O O O O O Y Y Y Y O O O Cd Cd S S Cd Cd S S Cd Cd S S Cd Cd S S Cd Cd S S Cd Cd S S Cd Cd S S Cd Cd S S Cd Cd S S", "substrate_atoms": 66, "positions_from_the_learned_potential_A": [[3.73, 2.91, 7.04], [6.21, 7.15, 8.2], [3.83, 5.58, 8.3], [6.27, 4.0, 8.21], [4.36, 3.65, 8.51], [0.97, 1.96, 8.64], [1.39, 5.59, 8.65], [4.41, 7.37, 8.83], [2.57, 0.38, 8.47], [5.03, 1.82, 9.18], [2.39, 3.6, 9.26], [4.41, 7.16, 10.68], [4.54, 3.87, 10.71], [1.07, 1.75, 10.77], [1.11, 5.65, 10.83], [5.36, 1.85, 11.5], [2.41, 3.73, 11.5], [2.11, 7.42, 11.95], [5.49, 5.47, 11.91], [3.31, 1.87, 12.52], [3.4, 5.57, 12.58], [6.32, 0.19, 12.78], [6.19, 3.4, 12.88], [1.99, 7.24, 14.28], [5.91, 5.57, 14.36], [1.94, 4.02, 14.43], [0.06, 3.71, 14.76], [3.05, 1.91, 14.77], [3.49, 5.62, 14.77], [0.05, 0.0, 14.78], [4.6, 0.31, 15.11], [0.63, 1.86, 15.18], [4.55, 3.52, 15.26], [0.35, 7.12, 16.66], [0.22, 3.9, 16.76], [3.14, 1.86, 16.96], [3.22, 5.57, 17.02], [1.03, 1.8, 17.59], [4.43, 3.71, 17.65], [4.21, 0.0, 17.96], [1.19, 5.51, 18.02], [5.42, 1.86, 18.59], [5.5, 5.57, 18.65], [2.0, 0.19, 18.85], [1.87, 3.4, 18.95], [4.08, 7.23, 20.35], [1.61, 5.56, 20.43], [4.08, 3.97, 20.39], [2.22, 3.71, 20.82], [5.16, 1.9, 20.85], [5.57, 5.62, 20.85], [2.14, 7.42, 20.84], [0.27, 0.29, 21.19], [2.73, 1.84, 21.24], [0.27, 3.51, 21.3], [2.42, 7.12, 22.75], [2.46, 3.9, 22.81], [5.17, 1.97, 23.05], [5.21, 5.52, 23.05], [3.14, 1.66, 23.69], [0.19, 3.74, 23.56], [6.31, 7.35, 24.11], [3.16, 5.58, 24.16], [1.1, 1.94, 24.47], [1.04, 5.49, 24.65], [4.15, 0.01, 24.9], [4.72, 0.69, 42.73], [1.51, 2.34, 42.73], [0.61, 0.15, 43.36], [3.82, 2.87, 43.36], [4.44, 4.01, 41.22], [1.23, 6.44, 41.22], [0.57, 3.98, 41.1], [3.78, 6.47, 41.1], [4.45, 0.31, 39.0], [1.24, 2.72, 39.01], [0.57, 0.28, 39.08], [3.78, 2.75, 39.08], [4.43, 3.99, 36.97], [1.22, 6.46, 36.97], [0.54, 4.01, 36.97], [3.75, 6.44, 36.97], [4.43, 0.28, 34.88], [1.22, 2.75, 34.88], [0.54, 0.3, 34.88], [3.75, 2.73, 34.88], [4.43, 3.99, 32.79], [1.22, 6.46, 32.79], [0.54, 4.01, 32.79], [3.75, 6.44, 32.79], [4.41, 0.38, 30.78], [1.23, 2.78, 30.7], [0.52, 0.36, 30.8], [3.78, 2.84, 30.59], [4.45, 4.18, 28.5], [1.16, 6.41, 28.79], [0.56, 3.99, 28.58], [3.69, 6.58, 28.69], [4.42, 0.79, 26.94], [1.39, 2.65, 26.63], [0.45, 0.36, 26.89], [3.87, 3.27, 26.15]], "relaxed_positions_A": [[3.73, 2.91, 7.04], [6.21, 7.15, 8.2], [3.83, 5.58, 8.3], [6.27, 4.0, 8.21], [4.36, 3.65, 8.51], [0.97, 1.96, 8.64], [1.39, 5.59, 8.65], [4.41, 7.37, 8.83], [2.57, 0.38, 8.47], [5.03, 1.82, 9.18], [2.39, 3.6, 9.26], [4.41, 7.16, 10.68], [4.54, 3.87, 10.71], [1.07, 1.75, 10.77], [1.11, 5.65, 10.83], [5.36, 1.85, 11.5], [2.41, 3.73, 11.5], [2.11, 7.42, 11.95], [5.49, 5.47, 11.91], [3.31, 1.87, 12.52], [3.4, 5.57, 12.58], [6.32, 0.19, 12.78], [6.19, 3.4, 12.88], [1.99, 7.24, 14.28], [5.91, 5.57, 14.36], [1.94, 4.02, 14.43], [0.06, 3.71, 14.76], [3.05, 1.91, 14.77], [3.49, 5.62, 14.77], [0.05, 0.0, 14.78], [4.6, 0.31, 15.11], [0.63, 1.86, 15.18], [4.55, 3.52, 15.26], [0.35, 7.12, 16.66], [0.22, 3.9, 16.76], [3.14, 1.86, 16.96], [3.22, 5.57, 17.02], [1.03, 1.8, 17.59], [4.43, 3.71, 17.65], [4.21, 0.0, 17.96], [1.19, 5.51, 18.02], [5.42, 1.86, 18.59], [5.5, 5.57, 18.65], [2.0, 0.19, 18.85], [1.87, 3.4, 18.95], [4.08, 7.23, 20.36], [1.61, 5.56, 20.44], [4.08, 3.98, 20.4], [2.22, 3.71, 20.82], [5.14, 1.9, 20.84], [5.57, 5.62, 20.84], [2.14, 7.42, 20.83], [0.26, 0.3, 21.19], [2.72, 1.84, 21.25], [0.27, 3.51, 21.29], [2.4, 7.12, 22.75], [2.45, 3.9, 22.81], [5.16, 1.96, 23.05], [5.21, 5.53, 23.04], [3.13, 1.66, 23.67], [0.18, 3.74, 23.55], [6.31, 7.35, 24.08], [3.15, 5.58, 24.15], [1.1, 1.94, 24.48], [1.03, 5.49, 24.65], [4.16, 0.01, 24.89], [4.72, 0.69, 42.75], [1.51, 2.34, 42.75], [0.61, 0.15, 43.39], [3.82, 2.88, 43.38], [4.44, 4.01, 41.25], [1.23, 6.45, 41.25], [0.57, 3.99, 41.12], [3.78, 6.47, 41.12], [4.46, 0.31, 39.03], [1.24, 2.72, 39.03], [0.57, 0.28, 39.11], [3.78, 2.75, 39.1], [4.43, 4.0, 36.99], [1.22, 6.46, 36.99], [0.54, 4.02, 36.99], [3.75, 6.44, 36.99], [4.43, 0.29, 34.9], [1.22, 2.75, 34.91], [0.54, 0.3, 34.9], [3.75, 2.73, 34.9], [4.43, 4.0, 32.82], [1.22, 6.46, 32.82], [0.54, 4.02, 32.82], [3.75, 6.44, 32.82], [4.41, 0.39, 30.8], [1.23, 2.79, 30.71], [0.51, 0.37, 30.83], [3.77, 2.85, 30.61], [4.46, 4.18, 28.51], [1.15, 6.43, 28.8], [0.56, 4.0, 28.59], [3.68, 6.59, 28.71], [4.41, 0.78, 26.93], [1.4, 2.66, 26.61], [0.45, 0.38, 26.9], [3.88, 3.28, 26.16]], "largest_force_eV_per_A": 0.045}, "notes_on_the_results": {"warnings": ["Y₃TaO₇'s bare levels, and so the dipole, are those of its partly filled plane, and may be far from a real surface's. So may the line-up, where the crystals hardly bond."]}, "run_times": ["structure search with the learned potential PET-MAD and D3 (102 atoms): 333 s on 16 vCPUs (AMD EPYC).", "r²SCAN+rVV10 potentials and edges of a bulk crystal in our DFT code, 2 runs (4 to 22 atoms): 5 to 15 s each on 16 vCPUs (AMD EPYC, Intel Xeon).", "HSE06 band edges of a bulk crystal in our DFT code (22 atoms): 13 s on 60 vCPUs (AMD EPYC).", "HSE06 band edges of a bulk crystal in our DFT code (4 atoms): 23 s on 16 vCPUs (Intel Xeon).", "r²SCAN+rVV10 relaxation of a slab in our DFT code, 5 runs (36 to 102 atoms): 38 to 258 s each on 16 vCPUs (AMD EPYC, Intel Xeon).", "r²SCAN+rVV10 single point of a slab in our DFT code, 5 runs (36 to 102 atoms): 35 to 196 s each on 16 vCPUs (AMD EPYC, Intel Xeon)."]}